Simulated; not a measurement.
{"material": "P6/mmm YGa₂(10-11) on P4/nmm LaSF(001)", "family": "metals on semiconductors and insulators", "design": {"substrate": "LaSF", "film": "YGa2", "fit": 1}, "method": "One abrupt interface between two stoichiometric slabs in vacuum, at 0 K, with the film strained to the substrate. Indices are on the axes of each space group's standard setting. Each crystal was relaxed beforehand in r²SCAN+rVV10 in VASP. The learned potential PET-MAD ranked its faces and endings, and with D3 chose the arrangement, and but for magnetic metals and some other magnets set the film's thinning and inner displacements and each slab's far face, which DFT holds as they are. r²SCAN+rVV10 in our DFT code (PAW, 480 eV, dipole correction) relaxed up to 6 Å on each side of the interface, and the same atoms of each slab alone, for up to three pairs of endings. The values are those of the pair with the highest work of separation less the cost of its two cuts, which is the potential's less what the bare slabs gain in DFT. Band edges are those of the unstrained bulk crystals in HSE06, plus any spin–orbit shift from r²SCAN in VASP, lined up by the atoms' potentials in each slab's middle, and followed to the interface along any field there.", "check_against_measurements": {"summary": "The barriers were compared with published measurements on 249 pairs, whatever face was measured and with a pair's two barriers related by its measured gap, and were 0.45 eV off for electrons and 0.53 for holes (root mean square), with the largest misses on wide gaps. Their differences between two substrates under one metal beat predicting none, though for electrons only narrowly without the gaps of over 5 eV, but those between two metals on one substrate didn't: they were 0.44 eV off against 0.38, though 70% of those measured at 0.2 eV or more had the right sign. The works were compared with those of 62 pairs, mostly from liquid drops on ceramics or glass and then raised by 28% (the median by which the solid metals' calculated surface energies exceed their liquids' measured surface tensions), and were 0.76 J/m² too high on average, most of all on nitrides, SiC and diamond, and their differences were worse than predicting none (1.04 against 0.54 J/m²). The dipole is unchecked. Where two metals' barriers were calculated to differ by 0.65 eV or more, the measured difference was typically a third of that, so a ranking of metals is the calculation's, and may not hold in real contacts. The 25 electron barriers that were calculated at 0.6 eV or less, with 1.5 eV or more for holes, were 0.5 eV too low on average. About a fifth of the library was added after this comparison: most of its magnets, ordered alloys and semimetals, every crystal of over 24 atoms, and those with Pr, Nd or a noble gas. Eleven electron barriers with those metals, seven of them Cr's, were then 0.77 eV off, or 0.43 without Cr on BN, which was 2.2 eV too low. Three more were stopped unfinished.", "properties": {"electron barrier": {"bar": "missed, with an error in a change of substrate of 0.63 eV, against a bar of 0.40 and 1.31 for predicting no change", "least_change_taken_as_resolved": "0.65 eV"}, "hole barrier": {"bar": "missed, with an error in a change of substrate of 0.80 eV, against a bar of 0.40 and 1.71 for predicting no change", "least_change_taken_as_resolved": "0.8 eV"}}, "failed": {"a barrier's change between two metals on one substrate": "an error of 0.44 eV, against a bar of 0.40 and 0.38 for predicting no change", "work of separation": "an error in a change of 1.04 J/m², against a bar of 0.45 and 0.54 for predicting no change"}}, "known_limit": "Against measurements of liquid metals on crystals with a gap, this method's works of separation did worse than predicting no change. They are those of ideal, clean faces, and can be many times the measured ones, above all on diamond, SiC and nitrides.", "warnings": ["Nothing tests how far the two crystals would react in time, or whether this interface could be grown. Other faces, endings or oxygen contents can give very different values."], "caution": "Some of these results are doubtful; see the notes after them.", "substrate": {"formula": "LaSF", "space_group": "P4/nmm", "lattice_lengths_A": [4.039, 4.039, 6.932], "face": "(001)", "cells_in_the_ending": 1, "outer_planes_before_relaxing": "S, La at 0.8 Å, F₂ at 2.4 Å", "on_the_relaxed_bare_face": "each element's outermost atom lies at a depth of 0.0 Å for S, 0.9 Å for La and 2.5 Å for F", "hse06_gap_eV": 2.35, "r2scan_rvv10_gap_without_spin_orbit_coupling_eV": 1.82, "spin_orbit_coupling_included": true, "bare_ionisation_energy_eV": 7.01, "bare_electron_affinity_eV": 4.66}, "film": {"formula": "YGa2", "space_group": "P6/mmm", "lattice_lengths_A": [4.164, 4.164, 4.111], "face": "(10-11)", "cells_in_the_ending": 1, "outer_planes_before_relaxing": "Ga, Y at 0.5 Å, Ga at 0.9 Å, Ga at 2.7 Å", "on_the_relaxed_bare_face": "each element's outermost atom lies at a depth of 0.0 Å for Ga and 0.3 Å for Y", "note": "The lattice lengths are the unstrained crystal's, and the bare levels the strained film's.", "bare_work_function_eV": 4.12}, "fit": "5 cells of YGa₂(10-11) on 7 of LaSF(001), with [2-1-1-3] along [110], in 114.2 Å² and 201 atoms; the film is strained by +4.5% and −4.0% in the plane and −0.2% along its normal", "values": {"electron_barrier_eV": -0.23, "hole_barrier_eV": 2.59, "work_of_separation_J_per_m2": 1.15, "shortest_distance_across_A": 2.53, "interface_dipole_eV": -0.31}, "standard_errors": {"electron_barrier_eV": 0.23, "hole_barrier_eV": 0.23, "interface_dipole_eV": 0.23}, "definitions": {"electron_barrier_eV": "The substrate's conduction edge less the Fermi level.", "hole_barrier_eV": "The Fermi level less the substrate's valence edge.", "work_of_separation_J_per_m2": "The energy to part the interface into two relaxed slabs, with the film still strained.", "shortest_distance_across_A": "The shortest distance between an atom of the substrate and one of the film.", "interface_dipole_eV": "How far joining raises the film's levels against the substrate's, from where a common vacuum level puts them.", "standard_errors": "Rough allowances for tied endings, a field in a slab, charge in r²SCAN's bands or a semimetal's gap on the k-mesh. They aren't statistical, and leave out the method's own error."}, "search": ["the learned potential PET-MAD, with D3's dispersion, relaxed 32 placings, and has a work of separation of 1.20 J/m² for this one", "LaSF ends, before relaxing and in one cell of its face, in S, La at 0.8 Å, F₂ at 2.4 Å", "YGa₂ ends, before relaxing and in one cell of its face, in Ga, Y at 0.5 Å, Ga at 0.9 Å, Ga at 2.7 Å"], "other_endings": [], "bonding": "shortest distance across 2.53 Å (Ga–S, the film's atom first); contacts within 1.17 times their covalent radii and 0.7 Å of both atoms' shortest: Ga–S 1.8 per nm² at 2.53–2.55 Å, Y–S 5.3 per nm² at 2.66–3.11 Å, Ga–La 4.4 per nm² at 3.34–3.82 Å", "structure": {"cell_A": [[4.039, 4.039, 0.0], [-16.154, 12.116, 0.0], [0.0, 0.0, 46.08]], "symbols": "S La F F La S S La F F La S S La F F La S S La F F La S S La F F La S S La F F La S S La F F La S S La F F La S S La F F La S S La F F La S S La F F La S S La F F La S S La F F La S S La F F La S S La F F La S S La F F La S S La F F La S S La F F La S S La F F La S S La F F La S S La F F La S Ga Y Ga Ga Y Ga Ga Y Ga Ga Y Ga Ga Y Ga Ga Y Ga Ga Y Ga Ga Y Ga Ga Y Ga Ga Y Ga Ga Y Ga Ga Y Ga Ga Y Ga Ga Y Ga Ga Y Ga Ga Y Ga Ga Y Ga Ga Y Ga Ga Y Ga Ga Y Ga Ga Y Ga Ga Y Ga Ga Y Ga Ga Y Ga Ga Y Ga", "substrate_atoms": 126, "positions_from_the_learned_potential_A": [[-10.09, 12.12, 6.78], [-12.11, 14.13, 7.68], [-12.11, 12.11, 9.29], [-10.09, 14.13, 9.29], [-10.09, 12.11, 10.9], [-12.12, 14.14, 11.72], [-10.1, 12.12, 13.83], [-12.12, 14.14, 14.65], [-12.12, 12.12, 16.24], [-10.1, 14.14, 16.24], [-10.1, 12.12, 17.83], [-12.12, 14.14, 18.65], [-10.1, 12.12, 20.76], [-12.11, 14.13, 21.54], [-12.13, 12.12, 23.21], [-10.07, 14.15, 23.22], [-10.09, 12.12, 24.73], [-12.13, 14.14, 25.56], [-6.06, 8.08, 6.78], [-8.07, 10.09, 7.68], [-8.07, 8.07, 9.29], [-6.06, 10.09, 9.29], [-6.06, 8.08, 10.9], [-8.08, 10.1, 11.72], [-6.06, 8.08, 13.83], [-8.08, 10.1, 14.65], [-8.08, 8.08, 16.24], [-6.06, 10.1, 16.24], [-6.06, 8.08, 17.83], [-8.08, 10.1, 18.65], [-6.06, 8.08, 20.76], [-8.09, 10.08, 21.51], [-8.08, 8.05, 23.21], [-6.1, 10.06, 23.2], [-6.08, 8.06, 24.75], [-8.25, 10.07, 25.68], [-10.09, 8.08, 6.78], [-12.11, 10.09, 7.68], [-8.07, 12.11, 9.29], [-10.09, 10.09, 9.29], [-10.09, 8.08, 10.9], [-12.12, 10.1, 11.72], [-10.1, 8.08, 13.83], [-12.12, 10.1, 14.65], [-8.08, 12.12, 16.24], [-10.1, 10.1, 16.24], [-10.1, 8.08, 17.83], [-12.12, 10.1, 18.65], [-10.1, 8.08, 20.76], [-12.12, 10.1, 21.53], [-8.1, 12.09, 23.17], [-10.08, 10.09, 23.14], [-10.15, 8.04, 24.67], [-11.98, 10.07, 25.59], [-2.02, 4.04, 6.78], [-4.03, 6.05, 7.68], [-4.03, 4.03, 9.29], [-2.02, 6.05, 9.29], [-2.02, 4.04, 10.9], [-4.04, 6.06, 11.72], [-2.02, 4.04, 13.83], [-4.04, 6.06, 14.65], [-4.04, 4.04, 16.24], [-2.02, 6.06, 16.24], [-2.02, 4.04, 17.83], [-4.04, 6.06, 18.65], [-2.02, 4.04, 20.76], [-4.03, 6.06, 21.54], [-4.02, 4.05, 23.21], [-1.93, 6.1, 23.23], [-1.97, 4.07, 24.72], [-3.92, 6.03, 25.58], [-2.02, 8.08, 6.78], [-4.03, 10.09, 7.68], [-4.03, 8.07, 9.29], [-6.06, 6.05, 9.29], [-2.02, 8.08, 10.9], [-4.04, 10.1, 11.72], [-2.02, 8.08, 13.83], [-4.04, 10.1, 14.65], [-4.04, 8.08, 16.24], [-6.06, 6.06, 16.24], [-2.02, 8.08, 17.83], [-4.04, 10.1, 18.65], [-2.02, 8.08, 20.76], [-4.04, 10.09, 21.53], [-4.03, 8.08, 23.24], [-6.06, 6.05, 23.25], [-1.99, 8.1, 24.79], [-4.15, 10.12, 25.68], [-14.13, 12.12, 6.78], [0.0, 2.01, 7.68], [-12.11, 16.15, 9.29], [-14.13, 14.13, 9.29], [-14.13, 12.11, 10.9], [0.0, 2.02, 11.72], [-14.14, 12.12, 13.83], [0.0, 2.02, 14.65], [0.0, 0.0, 16.24], [-14.14, 14.14, 16.24], [-14.14, 12.12, 17.83], [0.0, 2.02, 18.65], [-14.14, 12.12, 20.76], [0.0, 2.01, 21.53], [-16.15, 12.12, 23.23], [1.96, 2.0, 23.25], [-14.12, 12.1, 24.81], [-0.18, 1.98, 25.79], [2.02, 4.04, 6.78], [0.0, 6.05, 7.68], [0.01, 4.03, 9.29], [-2.02, 2.02, 9.29], [2.02, 4.04, 10.9], [0.0, 6.06, 11.72], [2.02, 4.04, 13.83], [0.0, 6.06, 14.65], [0.0, 4.04, 16.24], [-2.02, 2.02, 16.24], [2.02, 4.04, 17.83], [0.0, 6.06, 18.65], [2.02, 4.04, 20.76], [0.01, 6.07, 21.52], [0.02, 4.05, 23.25], [-2.02, 2.02, 23.21], [2.02, 4.0, 24.74], [0.15, 6.21, 25.77], [-7.57, 8.9, 39.3], [-10.16, 10.19, 38.9], [-7.36, 11.34, 38.62], [-9.9, 7.93, 36.71], [-7.05, 9.12, 36.23], [-9.91, 10.28, 35.84], [-8.46, 10.89, 33.99], [-9.7, 8.01, 33.59], [-6.91, 9.18, 33.18], [-5.49, 9.76, 31.28], [-8.32, 11.03, 30.92], [-9.5, 8.12, 30.52], [-7.76, 8.86, 28.97], [-5.06, 9.96, 28.25], [-7.65, 11.23, 27.87], [-9.19, 12.94, 39.3], [-11.77, 14.23, 38.9], [-13.02, 11.34, 38.62], [-11.52, 11.97, 36.71], [-8.67, 13.15, 36.23], [-11.52, 14.32, 35.84], [-14.12, 10.89, 33.99], [-11.32, 12.05, 33.59], [-8.52, 13.22, 33.18], [-11.07, 9.82, 31.36], [-13.95, 10.89, 30.96], [-11.07, 12.14, 30.45], [-9.65, 12.76, 28.4], [-10.78, 9.98, 28.16], [-13.44, 11.23, 28.04], [-14.84, 12.94, 39.3], [-1.27, 2.11, 38.9], [1.52, 3.26, 38.62], [3.02, 3.89, 36.71], [-14.32, 13.15, 36.23], [-1.02, 2.2, 35.84], [0.42, 2.81, 33.99], [3.22, 3.97, 33.59], [-14.18, 13.22, 33.18], [-12.72, 13.83, 31.33], [0.55, 2.91, 30.94], [3.3, 4.05, 30.36], [-15.06, 12.88, 28.92], [-12.38, 13.94, 28.22], [1.16, 3.18, 27.93], [-0.3, 4.86, 39.3], [-2.89, 6.15, 38.9], [-4.13, 3.26, 38.62], [-2.63, 3.89, 36.71], [0.22, 5.08, 36.23], [-2.64, 6.24, 35.84], [-1.19, 6.85, 33.99], [-2.44, 3.97, 33.59], [0.36, 5.14, 33.18], [-2.19, 1.74, 31.37], [-1.0, 6.88, 30.93], [-2.14, 4.09, 30.58], [-0.91, 4.6, 28.47], [-1.91, 1.87, 28.13], [-0.57, 7.05, 28.04], [-5.96, 4.86, 39.3], [-4.5, 10.19, 38.9], [-5.75, 7.3, 38.62], [-4.25, 7.93, 36.71], [-5.44, 5.08, 36.23], [-8.29, 6.24, 35.84], [-6.85, 6.85, 33.99], [-4.05, 8.01, 33.59], [-5.29, 5.14, 33.18], [-3.82, 5.74, 31.34], [-6.67, 6.83, 30.95], [-3.79, 8.08, 30.44], [-2.36, 8.72, 28.45], [-3.6, 5.87, 28.25], [-6.14, 7.26, 27.99]], "relaxed_positions_A": [[-10.09, 12.12, 6.78], [-12.11, 14.13, 7.68], [-12.11, 12.11, 9.29], [-10.09, 14.13, 9.29], [-10.09, 12.11, 10.9], [-12.12, 14.14, 11.72], [-10.1, 12.12, 13.83], [-12.12, 14.14, 14.65], [-12.12, 12.12, 16.24], [-10.1, 14.14, 16.24], [-10.1, 12.12, 17.83], [-12.12, 14.14, 18.65], [-10.1, 12.12, 20.76], [-12.12, 14.13, 21.55], [-12.13, 12.12, 23.18], [-10.08, 14.15, 23.2], [-10.11, 12.12, 24.72], [-12.15, 14.13, 25.54], [-6.06, 8.08, 6.78], [-8.07, 10.09, 7.68], [-8.07, 8.07, 9.29], [-6.06, 10.09, 9.29], [-6.06, 8.08, 10.9], [-8.08, 10.1, 11.72], [-6.06, 8.08, 13.83], [-8.08, 10.1, 14.65], [-8.08, 8.08, 16.24], [-6.06, 10.1, 16.24], [-6.06, 8.08, 17.83], [-8.08, 10.1, 18.65], [-6.06, 8.08, 20.76], [-8.1, 10.08, 21.52], [-8.1, 8.06, 23.21], [-6.14, 10.04, 23.21], [-6.09, 8.04, 24.76], [-8.32, 10.04, 25.73], [-10.09, 8.08, 6.78], [-12.11, 10.09, 7.68], [-8.07, 12.11, 9.29], [-10.09, 10.09, 9.29], [-10.09, 8.08, 10.9], [-12.12, 10.1, 11.72], [-10.1, 8.08, 13.83], [-12.12, 10.1, 14.65], [-8.08, 12.12, 16.24], [-10.1, 10.1, 16.24], [-10.1, 8.08, 17.83], [-12.12, 10.1, 18.65], [-10.1, 8.08, 20.76], [-12.12, 10.1, 21.54], [-8.12, 12.08, 23.17], [-10.1, 10.09, 23.14], [-10.18, 8.03, 24.67], [-12.01, 10.07, 25.57], [-2.02, 4.04, 6.78], [-4.03, 6.05, 7.68], [-4.03, 4.03, 9.29], [-2.02, 6.05, 9.29], [-2.02, 4.04, 10.9], [-4.04, 6.06, 11.72], [-2.02, 4.04, 13.83], [-4.04, 6.06, 14.65], [-4.04, 4.04, 16.24], [-2.02, 6.06, 16.24], [-2.02, 4.04, 17.83], [-4.04, 6.06, 18.65], [-2.02, 4.04, 20.76], [-4.03, 6.06, 21.55], [-4.03, 4.05, 23.19], [-1.94, 6.1, 23.21], [-1.97, 4.08, 24.71], [-3.95, 6.04, 25.56], [-2.02, 8.08, 6.78], [-4.03, 10.09, 7.68], [-4.03, 8.07, 9.29], [-6.06, 6.05, 9.29], [-2.02, 8.08, 10.9], [-4.04, 10.1, 11.72], [-2.02, 8.08, 13.83], [-4.04, 10.1, 14.65], [-4.04, 8.08, 16.24], [-6.06, 6.06, 16.24], [-2.02, 8.08, 17.83], [-4.04, 10.1, 18.65], [-2.02, 8.08, 20.76], [-4.05, 10.09, 21.54], [-4.04, 8.08, 23.22], [-6.08, 6.05, 23.23], [-2.01, 8.1, 24.78], [-4.15, 10.1, 25.64], [-14.13, 12.12, 6.78], [0.0, 2.01, 7.68], [-12.11, 16.15, 9.29], [-14.13, 14.13, 9.29], [-14.13, 12.11, 10.9], [0.0, 2.02, 11.72], [-14.14, 12.12, 13.83], [0.0, 2.02, 14.65], [0.0, 0.0, 16.24], [-14.14, 14.14, 16.24], [-14.14, 12.12, 17.83], [0.0, 2.02, 18.65], [-14.14, 12.12, 20.76], [-0.0, 2.01, 21.53], [-16.16, 12.13, 23.21], [1.94, 1.99, 23.22], [-14.14, 12.09, 24.8], [-0.15, 1.99, 25.79], [2.02, 4.04, 6.78], [0.0, 6.05, 7.68], [0.01, 4.03, 9.29], [-2.02, 2.02, 9.29], [2.02, 4.04, 10.9], [0.0, 6.06, 11.72], [2.02, 4.04, 13.83], [0.0, 6.06, 14.65], [0.0, 4.04, 16.24], [-2.02, 2.02, 16.24], [2.02, 4.04, 17.83], [0.0, 6.06, 18.65], [2.02, 4.04, 20.76], [0.01, 6.08, 21.53], [0.01, 4.05, 23.21], [-2.01, 2.03, 23.2], [2.01, 4.0, 24.7], [0.14, 6.16, 25.71], [-7.48, 8.94, 39.29], [-10.06, 10.23, 38.89], [-7.27, 11.38, 38.61], [-9.81, 7.97, 36.7], [-6.96, 9.16, 36.22], [-9.81, 10.32, 35.83], [-8.37, 10.93, 33.99], [-9.61, 8.05, 33.58], [-6.81, 9.22, 33.17], [-5.42, 9.82, 31.27], [-8.26, 11.09, 30.93], [-9.54, 8.14, 30.35], [-7.66, 8.92, 29.01], [-4.99, 10.0, 28.21], [-7.58, 11.27, 27.84], [-9.09, 12.98, 39.29], [-11.68, 14.27, 38.89], [-12.92, 11.38, 38.61], [-11.42, 12.01, 36.7], [-8.57, 13.2, 36.22], [-11.43, 14.36, 35.83], [-14.02, 10.93, 33.99], [-11.22, 12.09, 33.58], [-8.43, 13.26, 33.17], [-10.97, 9.87, 31.36], [-13.87, 10.93, 30.97], [-11.03, 12.17, 30.41], [-9.61, 12.76, 28.38], [-10.75, 10.01, 28.11], [-13.45, 11.22, 28.01], [-14.75, 12.98, 39.29], [-1.18, 2.15, 38.89], [1.62, 3.31, 38.61], [3.12, 3.94, 36.7], [-14.23, 13.2, 36.22], [-0.93, 2.25, 35.83], [0.52, 2.85, 33.99], [3.32, 4.02, 33.58], [-14.08, 13.26, 33.17], [-12.61, 13.89, 31.35], [0.6, 2.93, 30.92], [3.32, 4.05, 30.3], [-15.06, 12.87, 28.85], [-12.34, 13.95, 28.19], [1.17, 3.16, 27.86], [-0.21, 4.9, 39.29], [-2.79, 6.19, 38.89], [-4.04, 3.31, 38.61], [-2.54, 3.94, 36.7], [0.31, 5.12, 36.22], [-2.54, 6.29, 35.83], [-1.1, 6.89, 33.99], [-2.34, 4.02, 33.58], [0.46, 5.18, 33.17], [-2.14, 1.75, 31.32], [-0.96, 6.92, 30.9], [-2.15, 4.07, 30.5], [-0.87, 4.59, 28.43], [-1.94, 1.87, 28.11], [-0.62, 7.04, 27.97], [-5.86, 4.9, 39.29], [-4.41, 10.23, 38.89], [-5.65, 7.34, 38.61], [-4.15, 7.97, 36.7], [-5.34, 5.12, 36.22], [-8.2, 6.29, 35.83], [-6.75, 6.89, 33.99], [-3.95, 8.05, 33.58], [-5.2, 5.18, 33.17], [-3.7, 5.78, 31.37], [-6.62, 6.82, 30.97], [-3.85, 8.05, 30.35], [-2.28, 8.75, 28.53], [-3.57, 5.82, 28.22], [-6.07, 7.27, 28.02]], "largest_force_eV_per_A": 0.035}, "notes_on_the_results": {"warnings": ["The Fermi level has reached r²SCAN's own conduction band, whose carriers hold it back, so the barriers are less sure. The edges are read just behind the relaxed atoms.", "A negative barrier's size isn't reliable, since the edges were corrected after the charge had settled, and the k-mesh misses the band's extremum. It means that there is little or no barrier, and that the other is about the gap."]}, "run_times": ["structure search with the learned potential PET-MAD and D3 (201 atoms): 262 s on 16 vCPUs (AMD EPYC).", "r²SCAN+rVV10 potentials and edges of a bulk crystal in our DFT code (6 atoms): 9 s on 16 vCPUs (Intel Xeon).", "HSE06 band edges of a bulk crystal in our DFT code (6 atoms): 19 s on 16 vCPUs (Intel Xeon).", "r²SCAN+rVV10 relaxation of a slab in our DFT code, 3 runs (75 to 201 atoms): 207 to 2,038 s each on 16 vCPUs (Intel Xeon).", "r²SCAN+rVV10 single point of a slab in our DFT code (201 atoms): 213 s on 60 vCPUs (AMD EPYC).", "r²SCAN+rVV10 single point of a slab in our DFT code, 2 runs (75 to 126 atoms): 114 to 415 s each on 16 vCPUs (Intel Xeon)."]}